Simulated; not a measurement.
{"property": "nucleation of a metal on a surface: a small cluster, flat against heaped", "metal": "In", "atoms": 4, "substrate": "monolayer MoSe₂", "series": ["In clusters on monolayer MoSe₂, by the number of atoms", "Clusters of 4 atoms on monolayer MoSe₂, by the metal", "Clusters of 4 In atoms, by the substrate"], "slab": "It's one free-standing layer. Its cell has 48 atoms.", "method": "Plane-wave PAW DFT in our DFT code, with a dipole correction, a 2×2 k-mesh and 0.03 eV of Gaussian smearing, from which the energies are extrapolated to none. r²SCAN+rVV10 (cutoff 450 eV) chose the structures. PBEsol (420 eV) and rev-vdW-DF2 (420 eV) relaxed those again wherever they give a value, with no wider search. Each of these has its own lattice constant. HSE06+D3(BJ) (420 eV) gives single points on r²SCAN+rVV10's structures. r²SCAN+rVV10 in VASP (600 eV) gives single points on r²SCAN+rVV10's structures, for which two starts of the spins were tried. In our DFT code each final energy had a search for lower electronic states with collinear spins, which doesn't try every magnetic order. There is no spin–orbit, zero-point or thermal term, and no vibrations were calculated. The free atom is in each method's lowest state, which needn't be the real atom's.", "search": "The learned potentials PET-MAD-S v1.6.0 and PET-OMat-S v1.0.0 (with D3) and a third one relaxed 450 random, grown and altered starts, and any that split or came within 4.3 Å of its periodic image was dropped. r²SCAN+rVV10 at 450 eV on a 1×1 k-mesh shifted off Γ began to relax 23 of their low structures, and went on with 8, of which 4 had the full settings. A potential also chose some of the relaxations' steps, but every structure here ends on DFT's own forces (at most 0.06 eV/Å, or 0.08 in the other relaxed methods).", "definitions": "A cluster is heaped if an atom sits on top of others, or stands over 1.2 Å above one and clearly further from the slab, so an upright one counts. Any other is called flat, and can be tilted, puckered or even three-dimensional. Either may be a saddle. One under which a bond of the slab has parted counts apart, as reacted. Reactions, alloying and defects weren't searched for. But for their difference, the energies are of the lower of flat and heaped, and a positive binding is a gain.", "known_errors": "This method missed our own marks against measurements. In r²SCAN+rVV10, dimers' binding on metals had a median error of 47% (0.09 eV; always guessing the measured median gives 34%), too strong in 6 of 14, with the right sign in 10 of 11 changes over 0.1 eV. Lone atoms' binding, nearly all on metals, had a median error of 26% (0.53 eV; always guessing the measured median gives 15%), too strong in 21 of 26, with the right sign in 48 of 62 changes over 0.1 eV. Whether the flat cluster of six is the lower gave the observed wetting in 50 of 59 pairs, and wrongly said 'wets' in 9 and 'does not wet' in 0, while guessing that metals alone are wetted gets 50. No nitride, silica or passivated face was among these. A search of twice the effort from another seed, on 25 random pairs of this sort, ended over 0.1 eV lower for 8 of 129 structures and as much higher for 1 (by at most 1.2 eV, or 11% of that one's binding against free atoms). It found 6 forms that the first hadn't, and missed 3. With a denser mesh (and a metal one layer thicker) or a wider sheet, the binding per atom of 12 clusters of four against free atoms moved by at most 0.09 eV (2%). Heaped less flat moved by at most 0.11 eV (10% of its mean size), but for one case whose new search missed the lowest heap, by 2.0 eV.", "doubts": ["Some of these results are doubtful; see the notes after them."], "energies_eV": {"heaped less flat, for the whole cluster (positive if flat is lower)": {"r²SCAN+rVV10": 0.72, "PBEsol": 0.58, "rev-vdW-DF2": 0.64, "HSE06+D3(BJ)": 0.75, "r²SCAN+rVV10 in VASP": 0.72}, "binding per atom, against lone adatoms": {"r²SCAN+rVV10": 0.55, "PBEsol": 0.61, "rev-vdW-DF2": 0.52, "HSE06+D3(BJ)": 0.34}, "binding of the last atom, against a lone adatom": {"r²SCAN+rVV10": 1.23, "PBEsol": 1.31, "rev-vdW-DF2": 1.14}, "binding per atom, against free atoms": {"r²SCAN+rVV10": 1.76, "PBEsol": 1.82, "rev-vdW-DF2": 1.69, "HSE06+D3(BJ)": 1.86, "r²SCAN+rVV10 in VASP": 1.76}, "binding against two clusters, of 2 and 2 atoms": {"r²SCAN+rVV10": 1.57, "PBEsol": 1.7, "rev-vdW-DF2": 1.46, "HSE06+D3(BJ)": 1.24}}, "agreement_on_the_sign": {"heaped less flat, for the whole cluster (positive if flat is lower)": "all 4 methods agree", "binding per atom, against lone adatoms": "all 4 methods agree"}, "structures_in_r²SCAN+rVV10": {"surface_cell_ang": [[13.22, 0.0], [6.61, 11.44]], "flat": {"shape": "planar", "raised_atoms": 0, "distances_between_neighbours_ang": [2.98, 2.98, 3.02, 3.02], "each_atom's_nearest_in_the_slab_ang": ["Se 2.92", "Se 2.85", "Se 2.92", "Se 3.08"], "heights_over_the_clean_slab's_highest_atom_but_H_ang": [2.78, 2.82, 2.78, 2.75], "largest_move_of_a_slab_atom_but_H_ang": 0.06, "bader_charge_e": 0.63, "atoms'_Hirshfeld_moments_muB": [0.0, 0.0, 0.0, 0.0], "moment_of_the_cell_muB": 0.0, "highest_filled_and_lowest_empty_level_on_the_mesh_from_the_vacuum_eV": [-4.21, -3.72], "binding_within_the_cluster_lifted_off_and_frozen_eV": 5.1, "binding_of_that_frozen_cluster_to_the_slab_eV": 1.96, "distance_to_its_periodic_image_ang": 9.0, "atoms_from_its_middle_ang": ["In -1.05 1.80 0.00", "In 1.88 1.08 0.04", "In 1.03 -1.81 0.00", "In -1.85 -1.07 -0.04"], "nearest_slab_atoms_ang": ["Se 1.88 1.09 -2.82", "Se 0.26 -1.73 -2.81", "Se -1.37 1.09 -2.81", "Se -3.02 -1.75 -2.80"]}, "heaped": {"shape": "three-dimensional", "raised_atoms": 1, "distances_between_neighbours_ang": [2.78, 3.15, 3.18, 3.25, 3.29], "each_atom's_nearest_in_the_slab_ang": ["Se 2.95, Se 3.33", "Se 2.97, Se 3.34, Se 3.36", "Se 5.00", "Se 2.90"], "heights_over_the_clean_slab's_highest_atom_but_H_ang": [2.59, 2.55, 4.79, 2.63], "largest_move_of_a_slab_atom_but_H_ang": 0.05, "bader_charge_e": 0.72, "atoms'_Hirshfeld_moments_muB": [0.0, 0.0, 0.0, 0.0], "moment_of_the_cell_muB": 0.0, "highest_filled_and_lowest_empty_level_on_the_mesh_from_the_vacuum_eV": [-4.09, -3.69], "binding_within_the_cluster_lifted_off_and_frozen_eV": 4.65, "binding_of_that_frozen_cluster_to_the_slab_eV": 1.69, "distance_to_its_periodic_image_ang": 9.0, "atoms_from_its_middle_ang": ["In 0.04 2.28 -0.55", "In -1.55 -0.55 -0.59", "In -0.01 -0.02 1.65", "In 1.53 -1.70 -0.51"], "nearest_slab_atoms_ang": ["Se 0.45 -1.27 -3.16", "Se -1.21 1.61 -3.15", "Se -2.85 -1.25 -3.17", "Se 2.07 1.60 -3.10"]}}, "states_in_HSE06+D3(BJ)": {"flat": {"moment_of_the_cell_muB": 0.0, "highest_filled_and_lowest_empty_level_on_the_mesh_from_the_vacuum_eV": [-4.17, -3.51]}, "heaped": {"moment_of_the_cell_muB": 0.0, "highest_filled_and_lowest_empty_level_on_the_mesh_from_the_vacuum_eV": [-4.06, -3.48]}, "clean slab": {"band_edges_from_the_vacuum_on_a_3x3_mesh_through_Gamma_eV": [-5.72, -3.81]}, "D3's_part_of_heaped_less_flat_which_can_jump_with_coordination_eV": 0.18}, "lone_adatom": {"binding_against_the_free_atom_eV": {"r²SCAN+rVV10": 1.22, "PBEsol": 1.21, "rev-vdW-DF2": 1.17, "HSE06+D3(BJ)": 1.52}, "in_r²SCAN+rVV10": {"each_atom's_nearest_in_the_slab_ang": ["Se 2.94, Se 2.94, Se 3.04"], "heights_over_the_clean_slab's_highest_atom_but_H_ang": [2.25], "largest_move_of_a_slab_atom_but_H_ang": 0.12, "bader_charge_e": 0.63, "atoms'_Hirshfeld_moments_muB": [0.1], "moment_of_the_cell_muB": 1.0, "highest_filled_and_lowest_empty_level_on_the_mesh_from_the_vacuum_eV": [-3.66, -3.4]}}, "free_atom's_unpaired_electrons": {"r²SCAN+rVV10": 1.0, "PBEsol": 1.0, "rev-vdW-DF2": 1.0, "HSE06+D3(BJ)": 1.0, "r²SCAN+rVV10 in VASP": 1.0}, "clean_slab_in_r²SCAN+rVV10": {"band_edges_from_the_vacuum_on_a_3x3_mesh_through_Gamma_eV": [-5.58, -4.01]}, "other_runs": "Those of the lone adatom, the clean slab and the other references are in this pair's record of two atoms, and each smaller cluster's in its own.", "notes_on_the_results": {"doubts": ["The program questioned the state or energy of the lone adatom in HSE06+D3(BJ) (dispersion_reference_change)."]}, "run_times": ["relaxations with a learned potential, and not DFT, 5 runs (52 atoms): 1 to 19 s each on one shared H100.", "search for a cluster's structures on the learned potential PET-MAD-S v1.6.0 (52 atoms): 182 s on 8 vCPUs (AMD EPYC).", "search for a cluster's structures on the learned potential PET-OMat-S v1.0.0 (52 atoms): 120 s on 8 vCPUs (Intel Xeon).", "r²SCAN+rVV10 points of a first look at a cluster, in our DFT code, 12 runs (52 atoms): 12 to 19 s each on one H100.", "r²SCAN+rVV10 points of a first look at a cluster (first steps chosen on PET-MAD-S v1.6.0, corrected to them), in our DFT code, 6 runs (52 atoms): 20 to 29 s each on one H100.", "r²SCAN+rVV10 points of a first look at a cluster (first steps chosen on PET-OMat-S v1.0.0, corrected to them), in our DFT code, 5 runs (52 atoms): 16 to 23 s each on one H100.", "r²SCAN+rVV10 points that relax a cluster (first steps chosen on PET-OMat-S v1.0.0, corrected to them), in our DFT code, 3 runs (52 atoms): 13 to 21 s each on one H100.", "r²SCAN+rVV10 points that relax a cluster, in our DFT code, 5 runs (52 atoms): 9 to 11 s each on one H100.", "r²SCAN+rVV10 points that relax a cluster, with the search for lower states (first steps chosen on PET-OMat-S v1.0.0, corrected to them), in our DFT code, 2 runs (52 atoms): 27 to 32 s each on one H100.", "r²SCAN+rVV10 points that relax a cluster, with the search for lower states, in our DFT code, 2 runs (52 atoms): 24 to 39 s each on one H100.", "PBEsol points that relax a cluster, with the search for lower states (first steps chosen on PET-OMat-S v1.0.0, corrected to them), in our DFT code (52 atoms): 40 s on one H100.", "rev-vdW-DF2 points that relax a cluster, with the search for lower states (first steps chosen on PET-OMat-S v1.0.0, corrected to them), in our DFT code (52 atoms): 28 s on one H100.", "HSE06+D3(BJ) single point of a cluster on its slab, with the search for lower states, in our DFT code, 2 runs (52 atoms): 51 s each on one H100.", "r²SCAN+rVV10 single points of a cluster lifted off its slab, with the search for lower states, in our DFT code, 2 runs (4 atoms): 12 to 13 s each on one H100.", "PBEsol points that relax a cluster, with the search for lower states, in our DFT code (52 atoms): 18 s on one H100.", "rev-vdW-DF2 points that relax a cluster, with the search for lower states, in our DFT code (52 atoms): 22 s on one H100."]}